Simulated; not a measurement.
{"film": "amorphous In–Zn oxide (In:Zn = 5:1)", "defect": "an oxygen vacancy", "series": "Oxygen vacancies in amorphous In–Zn oxide (In:Zn = 5:1), from site to site", "method": "Plane-wave PAW DFT in our DFT code, at the one k-point (¼, ¼, ¼) and at the film's own fixed lattice. r²SCAN found the structures, with the middle of a smooth cutoff at 330 eV in the searches and then at 540 eV. HSE06, DD-PBE0 and HISS are single points at those structures, at 510 eV. DD-PBE0 has 1/ε∞ = 0.244 of exact exchange, by the film's calculated ε∞, and HISS is a double range-separated hybrid. An even number of electrons was relaxed without spin, and then tested for a lower magnetic state in r²SCAN, but in the hybrids only at saddles with a narrow gap. \"HSE06, relaxed\" is no single point, but has each structure converged again in HSE06. At each charge DFT relaxed starting structures about the site, and for a full shell that stayed there a learned potential proposed more. The lowest form at the site was taken, which needn't be the lowest in the cell. Where hops were searched, it then settled, step by step, into any lower minimum that it reaches with its electrons kept, either over less than 0.2 eV or, if that minimum is no hop away, by a way no higher than its lowest hop. Values are for the settled form unless they say otherwise. A vacancy lies at that O site of the perfect film which is left over when all O are matched to those by the least movement, so it can move while trapped electrons stay on some of the same metals. An ionised one often settles at another site, and its main level then includes that move. Annealing, which wasn't done, would let an ionised one find lower sites and the glass close up further about it, and so raise its levels. A hop moves an O or H by over 1.5 Å to another site, or changes what an H is bonded to. It keeps any trapped electrons at every minimum and saddle on its way, and in r²SCAN has a barrier back of at least 0.15 eV. Its barrier is r²SCAN's highest saddle over the start, with no zero-point energy or correction for images. Where it has several, those within 0.1 eV of that one were tested too, and some lower ones, as where its prefactor is large. Its rate adds the waiting time over any of them that lengthens the wait by a quarter or more in some method. An untested one may still be the slowest. A rate is along that one way, and counts no time in any minimum but the start. A hop's end may fall further. A single hop may be undone, so these aren't the activation energies of diffusion. Climbing-image nudged elastic bands (NEBs) ran towards the likeliest neighbouring minima. A saddle was sought at each hump, and any that converged was relaxed down both sides, until saddles, or NEBs with no hump, joined the two ends, or a few rounds had run. The lowest hops found are given, with each sort of end in turn. Rates are from harmonic transition-state theory with quantum modes and no thermal expansion, times Skodje and Truhlar's tunnelling factor for a parabolic barrier. A prefactor is one saddle's rate divided by exp(−barrier/kT), so it includes the zero-point energy, which the barrier leaves out. Every method's rate has r²SCAN's prefactor, in which any other mode within 15 cm⁻¹ of zero counts as 15. The modes are the whole cell's, at the lower cutoff. Structures and charges are r²SCAN's. In, Ga and Zn count as bonded to O within 2.65, 2.35 and 2.5 Å, and to H within 2.45, 2.2 and 2.25. A bond to O is broken or made if it passes that by 0.15 Å on both sides. Coordinates are in Å from the O, the vacant site, the H or the middle of two H.", "film's_making": "The film is modelled by 7 cubic, periodic and stoichiometric cells of 174 atoms, with no surface and no hydrogen of their own. A learned potential cooled each from a melt, at 30 K/ps from 1,900 to 700 K, at no pressure. Most compositions were cooled more slowly, but those like this one then tend to crystallise. 1 more of this film's cells was dropped for beginning to crystallise. r²SCAN relaxed the cells to zero pressure, though a cube keeps a shear stress of about 1 GPa, and aged them: it put a vacancy (neutral, and +2) or a proton at each O, or a hydride beside each metal atom, relaxed, undid that and relaxed again, and kept any form that was over 0.04 eV lower with no O–O or metal–metal bond. A wider search can still find lower ones. A sputtered or ALD film isn't made so, and its structure may differ.", "known_errors": "At 34 sites r²SCAN's search was repeated with twice the effort and another seed. Of their 50 lowest barriers, 37 stayed within 0.05 eV. The rest moved by a median of 24%, and three several-fold, mostly as the defect began in another form. At the full cutoff and with opposite finite differences, 12 hops' r²SCAN prefactors moved by 0.08 of a decade (root mean square; 20%), but the harmonic approximation itself wasn't tested. Converged again in cells eight times as large, in r²SCAN at the lower cutoff, 61 barriers moved by 0.10 eV (root mean square; 12% of their mean), and most where the defect rearranges the film widely. Nine more had saddles whose filled level lay over r²SCAN's conduction edge or within 0.3 eV of it, and at least four of those ionised. Even with their electrons kept at the defect, the nine fell by 25% on average (17% in HSE06 at those structures), and two by over 75%. At the same structures, 31 r²SCAN barriers differed in VASP by 0.05 eV (root mean square; 6%). Against the RPA at the same structures, 36 barriers of defects with H were on average 12% lower in r²SCAN, and 7 to 8% in HSE06 and DD-PBE0, while HISS's scattered by 12%. For 24 of bare vacancies, the root mean square difference was 5% in HSE06 and DD-PBE0, 10% in r²SCAN and 14% in HISS. ", "lab_check": "We found no measured barrier or rate that is known to be this defect's, so these values are unchecked. Models of films' anneals and transistors' drift that were built on like calculations have missed their tests against measurements.", "cell": {"atoms": "In60 Zn12 O102", "side_Å": 13.24, "film's_density_g/cm³": 6.63}, "site": "cell 3, site 94 (In4), an O that was chosen at random, apart from its cell's others", "charges": [{"charge": "+2", "start": {"vacant_O_site_in_the_perfect_film": {"its_metals_(and_how_many_O_each_has)": "In at 2.16 Å (5 O), In at 2.18 Å (5 O), In at 2.26 Å (6 O), In at 2.45 Å (6 O)", "Bader_charge_e": -1.28, "electron's_potential_energy_over_the_mean_at_O_eV": 0.23}}, "search": "9 relaxations at neighbouring places, 14 NEBs and 16 saddles", "hops": [{"hop": "the vacancy moves", "saddles_on_the_way": 1, "film's_change": {"furthest_move": "O by 1.83 Å", "move_over_0.5_Å": "2 O", "bonds_broken": "2 In–O and 1 Zn–O", "bonds_made": "2 In–O"}, "saddle": {"its_unstable_mode_moves_most": "O", "moving_O's_metals": "In at 1.96 Å (5 O), In at 1.99 Å (5 O)", "atoms_within_3.5_Å_of_the_moving_O_xyz": "O 0.00 0.00 0.00; In 1.73 -0.89 0.24; In -1.34 0.49 -1.39; O -1.46 -0.36 2.28; In -1.86 -1.98 0.51; O -2.98 -0.36 -0.26; O -1.98 2.28 -0.15; O 1.07 -2.05 1.98; O -0.96 -2.95 -1.07; Zn -3.02 0.57 1.44; In -0.63 1.36 3.12; O -0.89 2.08 -2.64; O 3.31 0.32 -1.07", "imaginary_wavenumber_cm⁻¹": 144}, "end": {"metals_about_the_emptied_site": "In4"}, "end_over_the_start_eV": {"r²SCAN": -0.35, "HSE06": -0.29, "DD-PBE0": -0.29, "HISS": -0.23, "HSE06, relaxed": -0.3}, "barrier_eV": {"r²SCAN": 0.27, "HSE06": 0.3, "DD-PBE0": 0.3, "HISS": 0.32, "HSE06, relaxed": 0.3}, "barrier's_range_across_methods": {"eV": 0.05, "percent_of_their_mean": 18}, "zero-point_change_eV": -0.02, "rates": {"100 °C": {"prefactor_THz": 8.2, "log10_of_the_rate_per_second": {"r²SCAN": 9.3, "HSE06": 8.9, "DD-PBE0": 8.9, "HISS": 8.5, "HSE06, relaxed": 8.9}, "range_in_decades": 0.7}, "250 °C": {"prefactor_THz": 7.7, "log10_of_the_rate_per_second": {"r²SCAN": 10.3, "HSE06": 10.0, "DD-PBE0": 10.0, "HISS": 9.8, "HSE06, relaxed": 10.0}, "range_in_decades": 0.5}, "400 °C": {"prefactor_THz": 7.5, "log10_of_the_rate_per_second": {"r²SCAN": 10.9, "HSE06": 10.6, "DD-PBE0": 10.6, "HISS": 10.4, "HSE06, relaxed": 10.6}, "range_in_decades": 0.4}}}, {"hop": "the vacancy moves", "saddles_on_the_way": 2, "film's_change": {"furthest_move": "O by 1.67 Å", "move_over_0.5_Å": "3 O, 1 In and 1 Zn", "bonds_broken": "6 In–O and 1 Zn–O", "bonds_made": "3 In–O and 1 Zn–O"}, "saddle": {"its_unstable_mode_moves_most": "O", "moving_O's_metals": "In at 2.01 Å (5 O), In at 2.14 Å (5 O)", "atoms_within_3.5_Å_of_the_moving_O_xyz": "O 0.00 0.00 0.00; In 1.09 1.68 -0.17; In 0.06 -1.43 -1.58; Zn -1.61 -1.47 1.24; O -1.49 0.19 2.33; O 0.58 0.15 -2.80; O -1.60 -2.31 -0.55; In 0.72 -0.44 2.75; O 0.11 -2.22 1.89; O -0.58 2.72 0.97; In -1.20 1.29 -2.43; In -2.42 1.53 0.97; O 1.22 -2.94 -0.82; O 0.22 2.79 -1.85"}, "end": {"metals_about_the_emptied_site": "In4"}, "end_over_the_start_eV": {"r²SCAN": 0.04, "HSE06": 0.12, "DD-PBE0": 0.11, "HISS": 0.2, "HSE06, relaxed": 0.1}, "barrier_eV": {"r²SCAN": 0.42, "HSE06": 0.42, "DD-PBE0": 0.41, "HISS": 0.42, "HSE06, relaxed": 0.37}, "barrier's_range_across_methods": {"eV": 0.05, "percent_of_their_mean": 12}, "notes": ["It has no rates, as the start or the saddle has another imaginary mode, or the saddle none."]}, {"hop": "the vacancy moves", "saddles_on_the_way": 3, "at_the_highest": "a rearrangement on the way", "film's_change": {"furthest_move": "O by 2.85 Å", "move_over_0.5_Å": "6 O, 2 In and 1 Zn", "bonds_broken": "8 In–O", "bonds_made": "6 In–O and 1 Zn–O"}, "saddle": {"its_unstable_mode_moves_most": "O", "moving_O's_metals": "In at 2.03 Å (4 O), In at 2.06 Å (5 O)", "atoms_within_3.5_Å_of_the_moving_O_xyz": "O 0.00 0.00 0.00; In 0.04 -0.41 -1.99; In -1.28 -1.32 0.92; O -1.84 0.43 2.07; O 0.65 1.66 -2.19; O 1.46 2.14 1.22; In -0.32 1.83 2.32; In -2.65 1.39 0.26; O -1.69 -2.35 -0.86; In 2.72 0.54 1.35; In 0.69 3.02 -0.58; O -1.17 2.90 0.62; O -0.18 -2.83 1.78", "imaginary_wavenumber_cm⁻¹": 96}, "end": {"metals_about_the_emptied_site": "In3"}, "end_over_the_start_eV": {"r²SCAN": 0.03, "HSE06": 0.23, "DD-PBE0": 0.22, "HISS": 0.46}, "barrier_eV": {"r²SCAN": 0.53, "HSE06": 0.61, "DD-PBE0": 0.61, "HISS": 0.76, "HSE06, relaxed": 0.54}, "barrier's_range_across_methods": {"eV": 0.23, "percent_of_their_mean": 38}, "zero-point_change_eV": -0.03, "other_saddles_that_slow_it": [{"over_r²SCAN's_highest_eV": {"r²SCAN": -0.09, "HSE06": 0.14, "DD-PBE0": 0.13, "HISS": 0.38}, "imaginary_wavenumber_cm⁻¹": 154, "zero-point_change_eV": -0.1, "prefactor_THz": {"100 °C": 440.0, "250 °C": 300.0, "400 °C": 250.0}}], "rates": {"100 °C": {"prefactor_THz": 75.0, "log10_of_the_rate_per_second": {"r²SCAN": 6.8, "HSE06": 4.5, "DD-PBE0": 4.7, "HISS": -0.7, "HSE06, relaxed": 5.4}, "range_in_decades": 7.5}, "250 °C": {"prefactor_THz": 71.0, "log10_of_the_rate_per_second": {"r²SCAN": 8.8, "HSE06": 7.2, "DD-PBE0": 7.3, "HISS": 3.5, "HSE06, relaxed": 7.8}, "range_in_decades": 5.2}, "400 °C": {"prefactor_THz": 70.0, "log10_of_the_rate_per_second": {"r²SCAN": 9.9, "HSE06": 8.7, "DD-PBE0": 8.8, "HISS": 5.9, "HSE06, relaxed": 9.2}, "range_in_decades": 4.0}}, "notes": ["At the end, relaxing in HSE06 led to another structure, with a move of 0.6 Å, so that has no value.", "Its rates count the other saddle given too, while the barrier and the prefactor beside them are those of r²SCAN's highest alone. A height over it is from single points at both saddles, as the search left them, with spin tested only at a narrow gap. Relaxed HSE06 takes HSE06's."]}]}], "note_on_the_runs": "A run of rough relaxations has up to four, with the time of all and the steps of the longest.", "run_times": ["rough r²SCAN relaxations of a search, in our DFT code, 3 runs (173 atoms): 79 to 795 s each on 4 vCPUs (AMD EPYC).", "rough r²SCAN bands, with their saddles and descents, in our DFT code, 14 runs (173 atoms): 240 to 1,730 s each on 8 vCPUs (AMD EPYC, Intel Xeon).", "r²SCAN saddle search and single point, in our DFT code, 3 runs (173 atoms): 231 to 387 s each on 8 vCPUs (AMD EPYC, Intel Xeon).", "single points in HSE06, DD-PBE0, HISS, with the search for lower states, in our DFT code, 6 runs (173 atoms): 42 to 51 s each on one H100.", "HSE06 saddle search and single point, in our DFT code, 3 runs (173 atoms): 39 to 56 s each on one H100.", "r²SCAN relaxation and single point, in our DFT code, 3 runs (173 atoms): 167 to 318 s each on 8 vCPUs (AMD EPYC, Intel Xeon).", "HSE06 relaxation and single point, in our DFT code, 3 runs (173 atoms): 24 to 27 s each on one H100.", "the whole cell's rough r²SCAN force constants, by finite differences, in our DFT code, 5 runs (173 atoms): 197 to 239 s each on one H100.", "single points in r²SCAN, HSE06, DD-PBE0, HISS, with the search for lower states, in our DFT code, 2 runs (173 atoms): 47 to 50 s each on one H100."]}